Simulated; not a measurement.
{"series": "Adsorption of HF on H-ended (100) faces", "what_changes": "the semiconductor", "about": "These values are gathered from the members' own records, and the series may have further members that aren't given here. A pair of members is compared in the methods that have both. The methods disagree on it if two put it in opposite orders, each by more than any stated margin, and it's otherwise too close to tell if one is within that margin. Signs are counted likewise. A percentage is null where the mean size is within the margin. Agreement between methods doesn't show that they're right.", "quantities": [{"quantity": "adsorption energy, in eV", "methods_and_checks": ["Plane-wave PAW DFT, with one adsorbate in a periodic slab's cell. A learned potential proposed the poses, r²SCAN+rVV10 relaxed the best, and the other functionals took its lowest structure, which they relaxed again on metals and left as it was elsewhere, so another form may be lower in them. Each value is for the lowest structure found in which the adsorbate stays whole, counted from the clean slab and the free adsorbate, and is negative for binding. A member that reacted in every start, or in effect in its lowest structure, is missing. Reactions weren't searched for and no barrier was calculated, so a member with no remark on a lower product may be only metastable too. Members can also differ in their cell, as each one's coverage shows, and unlike surfaces in their slab's thickness and in how fully they're ended."], "members": [{"member": "diamond(100)-(2×1), with one H on each dimer atom", "note": "1.0 per nm²; no bond to the surface; its class is unchecked against measurements", "r²SCAN+rVV10": -0.14, "rev-vdW-DF2": -0.09, "RPBE-D3": -0.12, "HSE06-D3": -0.11, "ωB97M-V": -0.11}, {"member": "Si(100)-(2×1), with one H on each dimer atom", "note": "0.8 per nm²; no bond to the surface; its class is unchecked against measurements", "r²SCAN+rVV10": -0.23, "rev-vdW-DF2": -0.19, "RPBE-D3": -0.15, "HSE06-D3": -0.18, "ωB97M-V": -0.21}, {"member": "Si₀.₅Ge₀.₅(100)-(2×1), with one H on each dimer atom", "note": "0.8 per nm²; no bond to the surface; its class is unchecked against measurements", "r²SCAN+rVV10": -0.24, "rev-vdW-DF2": -0.2, "RPBE-D3": -0.16, "HSE06-D3": -0.19, "ωB97M-V": -0.21}, {"member": "Ge(100)-(2×1), with one H on each dimer atom", "note": "0.8 per nm²; no bond to the surface; its class is unchecked against measurements", "r²SCAN+rVV10": -0.24, "rev-vdW-DF2": -0.19, "RPBE-D3": -0.17, "HSE06-D3": -0.2, "ωB97M-V": -0.22}, {"member": "GaAs(100)-(2×2), ending in As dimers with one H each", "note": "0.8 per nm²; no bond to the surface; its class is unchecked against measurements", "r²SCAN+rVV10": -0.32, "rev-vdW-DF2": -0.26, "RPBE-D3": -0.24, "HSE06-D3": -0.28, "ωB97M-V": -0.29}, {"member": "InP(100)-(2×2), ending in P dimers with one H each", "note": "0.7 per nm²; no bond to the surface; its class is unchecked against measurements", "r²SCAN+rVV10": -0.38, "rev-vdW-DF2": -0.32, "RPBE-D3": -0.3, "HSE06-D3": -0.34, "ωB97M-V": -0.34}], "agreement": {"margin": 0.05, "all methods": {"on_each_member's_sign": {"agree": 6, "disagree": 0}, "on_each_pair's_order": {"agree": 8, "disagree": 0, "too_close_to_tell": 7}}, "rev-vdW-DF2 against r²SCAN+rVV10": {"on_each_member's_sign": {"agree": 6, "disagree": 0}, "on_each_pair's_order": {"agree": 12, "disagree": 0, "too_close_to_tell": 3}, "mean_difference": 0.05, "mean_absolute_difference_as_percent_of_the_mean_size": 19.4, "mean_absolute_difference_in_changes_between_members_as_percent_of_their_mean_size": 10.9}, "RPBE-D3 against r²SCAN+rVV10": {"on_each_member's_sign": {"agree": 6, "disagree": 0}, "on_each_pair's_order": {"agree": 9, "disagree": 0, "too_close_to_tell": 6}, "mean_difference": 0.0683, "mean_absolute_difference_as_percent_of_the_mean_size": 26.5, "mean_absolute_difference_in_changes_between_members_as_percent_of_their_mean_size": 22.4}, "HSE06-D3 against r²SCAN+rVV10": {"on_each_member's_sign": {"agree": 6, "disagree": 0}, "on_each_pair's_order": {"agree": 12, "disagree": 0, "too_close_to_tell": 3}, "mean_difference": 0.0417, "mean_absolute_difference_as_percent_of_the_mean_size": 16.1, "mean_absolute_difference_in_changes_between_members_as_percent_of_their_mean_size": 8.8}, "ωB97M-V against r²SCAN+rVV10": {"on_each_member's_sign": {"agree": 6, "disagree": 0}, "on_each_pair's_order": {"agree": 11, "disagree": 0, "too_close_to_tell": 4}, "mean_difference": 0.0283, "mean_absolute_difference_as_percent_of_the_mean_size": 11.0, "mean_absolute_difference_in_changes_between_members_as_percent_of_their_mean_size": 8.8}}}]}